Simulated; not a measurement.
{"formula": "La3NiGaS7", "space_group": "P6_3", "property": "Bader charges", "method": {"name": "r²SCAN, with Bader's analysis of the density", "program": "our DFT code", "known_error": "In our tests on over 100 crystals, our DFT code's and VASP's mean charges of an element differed by 0.01 e in the median, and by about 0.3 e at most, in perchlorates, where our DFT code's match a calculation with all the electrons."}, "notes": ["A Bader charge is not an oxidation state: in a salt it's usually smaller, and in an alloy it also counts how the atoms share the space.", "Our own script averages the atoms' charges, and gives any maximum of the density on a bond between two like atoms of a non-metal or metalloid to those atoms.", "The remaining notes are on the crystal's structure and ground state.", "r²SCAN can choose the wrong magnetic order, or give one to a crystal that really has none."], "caution": "The crystal's structure or ground state is in some doubt; see the notes after the results.", "structure": {"cell": {"a": 10.135, "c": 6.134}, "sites": [["La", "6c", 0.146, 0.3736, 0], ["Ni", "2a", 0, 0, 0.3056], ["Ga", "2b", "1/3", "2/3", 0.4215], ["S", "2b", "1/3", "2/3", 0.7862], ["S", "6c", 0.0889, 0.2229, 0.5646], ["S", "6c", 0.0966, 0.5763, 0.2766]], "relaxed_in": "r²SCAN", "starting_structure": "a guess, made by putting other elements into a known structure and scaling its cell"}, "values": {"mean_charges_e": {"La": 1.96, "Ni": 0.83, "Ga": 1.31, "S": -1.15}, "mean_basin_volumes_Å3": {"La": 20.7, "Ni": 10.7, "Ga": 11.8, "S": 26.9}}, "ground_state": {"method": "r²SCAN", "program": "our DFT code", "energy_above_hull_meV_per_atom": 0, "magnetic_order": "antiferromagnetic"}, "notes_on_the_results": {"notes": ["The remaining notes are on the crystal's structure and ground state.", "Without a U, the gap in r²SCAN of a compound with moments on an open d shell can be several times too narrow."]}, "run_times": {"this_property": ["Our DFT code, r²SCAN single point with Bader charges (24 atoms, 96 k-points, spin-polarised): 88 s on 16 vCPUs (AMD EPYC)."]}}